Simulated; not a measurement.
{"series": "Thermal ALD on tetragonal MoSi₂(112) with Si2Cl6 and then H2", "what_changes": "the metal's precursor", "about": "These values are gathered from the members' own records, and the series may have further members that aren't given here. A pair of members is compared in the methods that have both. The methods disagree on it if two put it in opposite orders, each by more than any stated margin, and it's otherwise too close to tell if one is within that margin. Signs are counted likewise. A percentage is null where the mean size is within the margin. Agreement between methods doesn't show that they're right.", "quantities": [{"quantity": "the lowest temperature at which the precursor by itself goes on depositing its metal, or a carbide, nitride, oxide or phosphide of it, in K", "methods_and_checks": ["Our own mean-field simulations of thermal ALD on one face of the film, every 25 °C from 50 to 650 °C, with rate constants from plane-wave DFT: rev-vdW-DF2's structures and vibrations, and each functional's single points. Doses are 10 Pa of the precursor for 2 s and 100 Pa of each co-reactant for 10 s. optB88-vdW is close kin to rev-vdW-DF2, and RPBE has no dispersion, which can give a molecule a false barrier to landing. The model has only the film's own surface and buries free carbon only where a quantity says so, so it can miss the decomposition that ends a real window. It assumes that by-products never return, so that an uphill cycle can run, that a dose of Si or B limits itself, and that just one layer of a compound film can react in a cycle, and mixes freely. It also assumes that H and a co-reactant's own species don't crowd the precursor's, though in DFT's layers they do. Many windows rest on that, so a note gives rev-vdW-DF2's value with shared crowding where it differs. Each cycle has its own list of steps, whose choice can change a carbon-bearing precursor's growth hundreds of times, and decide whether there is any. A full layer can jam, since a step's products need their whole size in it, which can give a false lack of growth. Growth can be very sensitive to those sizes: making one residue 7% smaller cut one cycle's a hundredfold, and giving fragments that differ only in H their own sizes, in place of one, moved some onsets by over 200 K, in several functionals alike. Growth counts as the film's where it's near its composition, the precursor doesn't go on depositing with its residues, and no one foreign solid stays favoured, with over one atom a nm² of its foreign elements on the face, through all the doses (in unlimited growth, the precursor's) of the last cycle, or of most of the last ones where they swing. One usually is after some dose, so a real film may be impure. Growth doesn't count as self-limited where a longer dose of the precursor, or of a co-reactant with Al or Zn, was found to raise the deposit steeply, to several layers. All four functionals put every checked deposition from a halide, a carbonyl or RuO4 too far uphill, by about half of its enthalpy's mean size, so a lack of growth, or etching, may be false even where they agree. This model missed our pass mark against published processes (70% of each outcome right, and temperatures within 50 K, better than guessing their median and 75% in order). So did an earlier version, whose cases guided its changes. It ran at its own doses, on flat faces, and is fitted to no case, but wasn't built blind to any. Growth counted, self-limited or not, at any temperature that the paper tried, unless one foreign solid stayed favoured. The figures are rev-vdW-DF2's. Its new cases are too few for a pass. Of 6 processes that grew the metal, it grew it in 3, but all of those are just old cases with one more dose. In 6 that grew an oxide or a nitride, it grew no metal, but nothing else either. For 7 precursors, its temperatures of decomposition were a mean 219 K from the published ones (42% of the absolute temperature; +162 K with its sign), or 120 K (23%; +40 K) if their carbon can become graphite, against 85 K for guessing their median. Many of the published ones are only upper bounds, and one is disputed. On the old cases, which are no test of the changes, it grew the metal in 19 of the 24 that did (RPBE in 4, and rev-vdW-DF2 in 2 if every adsorbate crowds every other), and wrongly in 3 of the 11 that didn't. It was off by 78 K (16%; +58 K) in 18 lowest reported temperatures of growth, against 47 K for guessing, and by 267 K (50%; +255 K) in 8 of decomposition, or 126 K (24%; +37 K) with graphite, against 86 K. Temperatures outside 50 to 650 °C count as those ends, and without graphite 9 of the 15 precursors didn't decompose below 650 °C. Most of the processes that grew the metal burn the ligands of Ru, Rh or Ir, and none confirms the model's growth from a chloride, or of a silicide or an aluminide. The model also missed our pass mark on published processes for Co, Cu, Ni, Pt, W and four nitrides, with no silicide or aluminide among them. They were listed beforehand, but the model was then changed after runs on closely related cycles, and a few weren't calculated. In rev-vdW-DF2 it grew the metal in 13 of 15 that did (7 if every adsorbate crowds every other, and 4 in RPBE), though two of those were only a Cu precursor's own decomposition. The count stayed at 13 until more of nitrogen's steps were added, which made it 14, but that came after these results had been seen, so the gain is no test. It grew the metal in just 2 of 12 more that had been set aside as poorer tests. It grew a conducting nitride in 2 of 10 that did, and only from 450 °C. Of 28 that gave an oxide, another nitride or nothing, it wrongly grew the conductor in 11 (4 with that crowding), and nothing in 14. With O₂ or O₃ as the only co-reactant, all 12 processes of Co, Cu, Ni and W really gave oxides, but it gave the metal in 7. It was off by a mean 122 K (23% of the absolute temperature; +89 K with its sign) in 11 lowest reported temperatures of growth, most of all on the nitrides, against 79 K for guessing their median. In 11 temperatures of decomposition, many only bounds and none on Cu or Ni, it was off by 264 K (51%; +264 K), or 135 K (26%; +84 K) with graphite, against 66 K. Those figures count as 650 °C the 2 that didn't grow below that, and the 7 that didn't decompose (1 with graphite)."], "members": [{"member": "Mo((CH3)3CN)2(N(CH3)2)2", "note": "No temperature can be given in RPBE. With shared crowding, 573 K. Any metal from the precursor by itself grows at this compound face's rates, though it would soon cover the face, so such growth may be false. The precursor's carbon has no sink in the model's main runs, so any that stays shuts the face, and limits the growth by assumption. A lack of deposition by the precursor alone, or a window's upper end, is therefore no sign that it's stable. In the other limit, if its carbon can also become graphite with no barrier, which may be too easy, the precursor alone first goes on depositing at 500 °C in rev-vdW-DF2. Only bare C atoms and chains become graphite, so any other fragments can jam the face, and delay that by over 100 K. Near or below the simulated amounts of N*, DFT's layers rebuild the face or react, so their saturation is unsure, and a real face may go on reacting.", "rev-vdW-DF2": 773.0, "r²SCAN+rVV10": 523.0, "optB88-vdW": 798.0}, {"member": "Mo(C6H6)2", "note": "No temperature can be given in rev-vdW-DF2, r²SCAN+rVV10 and RPBE. Any metal from the precursor by itself grows at this compound face's rates, though it would soon cover the face, so such growth may be false. The precursor's carbon has no sink in the model's main runs, so any that stays shuts the face, and limits the growth by assumption. A lack of deposition by the precursor alone, or a window's upper end, is therefore no sign that it's stable. In the other limit, if its carbon can also become graphite with no barrier, which may be too easy, the precursor alone still stops up to 650 °C in rev-vdW-DF2. Other residues, or fragments that don't reach bare C, can still shut the face, so that is no sign of stability either.", "optB88-vdW": 923.0}, {"member": "Mo(CO)6", "note": "No temperature can be given in rev-vdW-DF2, r²SCAN+rVV10, optB88-vdW and RPBE. The precursor's carbon has no sink in the model's main runs, so any that stays shuts the face, and limits the growth by assumption. A lack of deposition by the precursor alone, or a window's upper end, is therefore no sign that it's stable. In the other limit, if its carbon can also become graphite with no barrier, which may be too easy, the precursor alone still stops up to 650 °C in rev-vdW-DF2. Other residues, or fragments that don't reach bare C, can still shut the face, so that is no sign of stability either."}, {"member": "Mo(N(CH3)2)4", "note": "No temperature can be given in RPBE. Any metal from the precursor by itself grows at this compound face's rates, though it would soon cover the face, so such growth may be false. The precursor's carbon has no sink in the model's main runs, so any that stays shuts the face, and limits the growth by assumption. A lack of deposition by the precursor alone, or a window's upper end, is therefore no sign that it's stable. In the other limit, if its carbon can also become graphite with no barrier, which may be too easy, the precursor alone first goes on depositing at 175 °C in rev-vdW-DF2. Only bare C atoms and chains become graphite, so any other fragments can jam the face, and delay that by over 100 K.", "rev-vdW-DF2": 448.0, "r²SCAN+rVV10": 498.0, "optB88-vdW": 448.0}, {"member": "Mo(PF3)6", "note": "None up to 923 K in rev-vdW-DF2, r²SCAN+rVV10, optB88-vdW and RPBE."}, {"member": "MoBr4", "note": "None up to 923 K in r²SCAN+rVV10. Any metal from the precursor by itself grows at this compound face's rates, though it would soon cover the face, so such growth may be false. MoBr3 leaves as fast as its vapour pressure in the model allows at 400 °C in r²SCAN+rVV10. That rate is an upper bound, and the pressure can be several powers of ten off, so any etching, onset or end of growth there is unsure.", "rev-vdW-DF2": 798.0, "optB88-vdW": 848.0, "RPBE": 923.0}, {"member": "MoCl4", "note": "None up to 923 K in rev-vdW-DF2, r²SCAN+rVV10, optB88-vdW and RPBE. "}, {"member": "MoCl5", "note": "None up to 923 K in rev-vdW-DF2, r²SCAN+rVV10, optB88-vdW and RPBE. Near or below the simulated amounts of Cl*, DFT's layers rebuild the face or react, so their saturation is unsure, and a real face may go on reacting."}, {"member": "MoF5", "note": "None up to 923 K in RPBE. Perhaps lower in rev-vdW-DF2 and optB88-vdW. Any metal from the precursor by itself grows at this compound face's rates, though it would soon cover the face, so such growth may be false. MoF4 leaves as fast as its vapour pressure in the model allows at 100 to 175 °C in rev-vdW-DF2; 200 to 275 °C in r²SCAN+rVV10; 150 to 275 °C in optB88-vdW. That rate is an upper bound, and the pressure can be several powers of ten off, so any etching, onset or end of growth there is unsure. Near or below the simulated amounts of F*, DFT's layers rebuild the face or react, so their saturation is unsure, and a real face may go on reacting.", "rev-vdW-DF2": 323.0, "r²SCAN+rVV10": 398.0, "optB88-vdW": 323.0}, {"member": "MoF6", "note": "None up to 923 K in rev-vdW-DF2, r²SCAN+rVV10, optB88-vdW and RPBE. Near or below the simulated amounts of F*, DFT's layers rebuild the face or react, so their saturation is unsure, and a real face may go on reacting."}, {"member": "MoH2Cp2", "note": "No temperature can be given in rev-vdW-DF2, r²SCAN+rVV10 and RPBE. Any metal from the precursor by itself grows at this compound face's rates, though it would soon cover the face, so such growth may be false. The precursor's carbon has no sink in the model's main runs, so any that stays shuts the face, and limits the growth by assumption. A lack of deposition by the precursor alone, or a window's upper end, is therefore no sign that it's stable. In the other limit, if its carbon can also become graphite with no barrier, which may be too easy, the precursor alone still stops up to 650 °C in rev-vdW-DF2. Other residues, or fragments that don't reach bare C, can still shut the face, so that is no sign of stability either.", "optB88-vdW": 898.0}, {"member": "MoI4", "note": "Any metal from the precursor by itself grows at this compound face's rates, though it would soon cover the face, so such growth may be false. MoI3 leaves as fast as its vapour pressure in the model allows at 425 °C in r²SCAN+rVV10. That rate is an upper bound, and the pressure can be several powers of ten off, so any etching, onset or end of growth there is unsure. In rev-vdW-DF2 MoI4's dose is over 10,000 times its vapour pressure at 50 to 75 °C, so it would probably just condense there. The model doesn't let it, so any growth there may be false.", "rev-vdW-DF2": 573.0, "r²SCAN+rVV10": 598.0, "optB88-vdW": 598.0, "RPBE": 573.0}, {"member": "MoO2Br2", "note": "None up to 923 K in rev-vdW-DF2, r²SCAN+rVV10, optB88-vdW and RPBE. SiO leaves as fast as its vapour pressure in the model allows at 550 °C in rev-vdW-DF2; 450 °C in RPBE. That rate is an upper bound, and the pressure can be several powers of ten off, so any etching, onset or end of growth there is unsure. Near or below the simulated amounts of O*, DFT's layers rebuild the face or react, so their saturation is unsure, and a real face may go on reacting."}, {"member": "MoO2Cl2", "note": "None up to 923 K in rev-vdW-DF2, r²SCAN+rVV10, optB88-vdW and RPBE. SiO leaves as fast as its vapour pressure in the model allows at 550 °C in rev-vdW-DF2. That rate is an upper bound, and the pressure can be several powers of ten off, so any etching, onset or end of growth there is unsure. Near or below the simulated amounts of O*, DFT's layers rebuild the face or react, so their saturation is unsure, and a real face may go on reacting."}, {"member": "MoOCl4", "note": "None up to 923 K in rev-vdW-DF2, r²SCAN+rVV10, optB88-vdW and RPBE. Near or below the simulated amounts of Cl* and O*, DFT's layers rebuild the face or react, so their saturation is unsure, and a real face may go on reacting."}], "agreement": {"margin": 25.0, "all methods but RPBE": {"on_each_member's_sign": {"agree": 5, "disagree": 0}, "on_each_pair's_order": {"agree": 7, "disagree": 1, "too_close_to_tell": 2}}, "all methods": {"on_each_member's_sign": {"agree": 5, "disagree": 0}, "on_each_pair's_order": {"agree": 7, "disagree": 1, "too_close_to_tell": 2}}, "rev-vdW-DF2 against optB88-vdW": {"on_each_member's_sign": {"agree": 5, "disagree": 0}, "on_each_pair's_order": {"agree": 9, "disagree": 0, "too_close_to_tell": 1}, "mean_difference": -20.0, "mean_absolute_difference_as_percent_of_the_mean_size": 3.3, "mean_absolute_difference_in_changes_between_members_as_percent_of_their_mean_size": 8.9}, "r²SCAN+rVV10 against optB88-vdW": {"on_each_member's_sign": {"agree": 4, "disagree": 0}, "on_each_pair's_order": {"agree": 4, "disagree": 1, "too_close_to_tell": 1}, "mean_difference": -37.5, "mean_absolute_difference_as_percent_of_the_mean_size": 18.5, "mean_absolute_difference_in_changes_between_members_as_percent_of_their_mean_size": 69.8}, "RPBE against optB88-vdW": {"on_each_member's_sign": {"agree": 2, "disagree": 0}, "on_each_pair's_order": {"agree": 1, "disagree": 0}, "mean_difference": 25.0, "mean_absolute_difference_as_percent_of_the_mean_size": 6.9, "mean_absolute_difference_in_changes_between_members_as_percent_of_their_mean_size": 40.0}}}, {"quantity": "the lowest temperature at which one dose of the precursor by itself leaves a C atom a nm² in broken ligands, in K", "methods_and_checks": ["Our own mean-field simulations of thermal ALD on one face of the film, every 25 °C from 50 to 650 °C, with rate constants from plane-wave DFT: rev-vdW-DF2's structures and vibrations, and each functional's single points. Doses are 10 Pa of the precursor for 2 s and 100 Pa of each co-reactant for 10 s. optB88-vdW is close kin to rev-vdW-DF2, and RPBE has no dispersion, which can give a molecule a false barrier to landing. The model has only the film's own surface and buries free carbon only where a quantity says so, so it can miss the decomposition that ends a real window. It assumes that by-products never return, so that an uphill cycle can run, that a dose of Si or B limits itself, and that just one layer of a compound film can react in a cycle, and mixes freely. It also assumes that H and a co-reactant's own species don't crowd the precursor's, though in DFT's layers they do. Many windows rest on that, so a note gives rev-vdW-DF2's value with shared crowding where it differs. Each cycle has its own list of steps, whose choice can change a carbon-bearing precursor's growth hundreds of times, and decide whether there is any. A full layer can jam, since a step's products need their whole size in it, which can give a false lack of growth. Growth can be very sensitive to those sizes: making one residue 7% smaller cut one cycle's a hundredfold, and giving fragments that differ only in H their own sizes, in place of one, moved some onsets by over 200 K, in several functionals alike. Growth counts as the film's where it's near its composition, the precursor doesn't go on depositing with its residues, and no one foreign solid stays favoured, with over one atom a nm² of its foreign elements on the face, through all the doses (in unlimited growth, the precursor's) of the last cycle, or of most of the last ones where they swing. One usually is after some dose, so a real film may be impure. Growth doesn't count as self-limited where a longer dose of the precursor, or of a co-reactant with Al or Zn, was found to raise the deposit steeply, to several layers. All four functionals put every checked deposition from a halide, a carbonyl or RuO4 too far uphill, by about half of its enthalpy's mean size, so a lack of growth, or etching, may be false even where they agree. This model missed our pass mark against published processes (70% of each outcome right, and temperatures within 50 K, better than guessing their median and 75% in order). So did an earlier version, whose cases guided its changes. It ran at its own doses, on flat faces, and is fitted to no case, but wasn't built blind to any. Growth counted, self-limited or not, at any temperature that the paper tried, unless one foreign solid stayed favoured. The figures are rev-vdW-DF2's. Its new cases are too few for a pass. Of 6 processes that grew the metal, it grew it in 3, but all of those are just old cases with one more dose. In 6 that grew an oxide or a nitride, it grew no metal, but nothing else either. For 7 precursors, its temperatures of decomposition were a mean 219 K from the published ones (42% of the absolute temperature; +162 K with its sign), or 120 K (23%; +40 K) if their carbon can become graphite, against 85 K for guessing their median. Many of the published ones are only upper bounds, and one is disputed. On the old cases, which are no test of the changes, it grew the metal in 19 of the 24 that did (RPBE in 4, and rev-vdW-DF2 in 2 if every adsorbate crowds every other), and wrongly in 3 of the 11 that didn't. It was off by 78 K (16%; +58 K) in 18 lowest reported temperatures of growth, against 47 K for guessing, and by 267 K (50%; +255 K) in 8 of decomposition, or 126 K (24%; +37 K) with graphite, against 86 K. Temperatures outside 50 to 650 °C count as those ends, and without graphite 9 of the 15 precursors didn't decompose below 650 °C. Most of the processes that grew the metal burn the ligands of Ru, Rh or Ir, and none confirms the model's growth from a chloride, or of a silicide or an aluminide. The model also missed our pass mark on published processes for Co, Cu, Ni, Pt, W and four nitrides, with no silicide or aluminide among them. They were listed beforehand, but the model was then changed after runs on closely related cycles, and a few weren't calculated. In rev-vdW-DF2 it grew the metal in 13 of 15 that did (7 if every adsorbate crowds every other, and 4 in RPBE), though two of those were only a Cu precursor's own decomposition. The count stayed at 13 until more of nitrogen's steps were added, which made it 14, but that came after these results had been seen, so the gain is no test. It grew the metal in just 2 of 12 more that had been set aside as poorer tests. It grew a conducting nitride in 2 of 10 that did, and only from 450 °C. Of 28 that gave an oxide, another nitride or nothing, it wrongly grew the conductor in 11 (4 with that crowding), and nothing in 14. With O₂ or O₃ as the only co-reactant, all 12 processes of Co, Cu, Ni and W really gave oxides, but it gave the metal in 7. It was off by a mean 122 K (23% of the absolute temperature; +89 K with its sign) in 11 lowest reported temperatures of growth, most of all on the nitrides, against 79 K for guessing their median. In 11 temperatures of decomposition, many only bounds and none on Cu or Ni, it was off by 264 K (51%; +264 K), or 135 K (26%; +84 K) with graphite, against 66 K. Those figures count as 650 °C the 2 that didn't grow below that, and the 7 that didn't decompose (1 with graphite)."], "members": [{"member": "Mo((CH3)3CN)2(N(CH3)2)2", "note": "None up to 923 K in rev-vdW-DF2, r²SCAN+rVV10, optB88-vdW and RPBE. Any metal from the precursor by itself grows at this compound face's rates, though it would soon cover the face, so such growth may be false. The precursor's carbon has no sink in the model's main runs, so any that stays shuts the face, and limits the growth by assumption. A lack of deposition by the precursor alone, or a window's upper end, is therefore no sign that it's stable. In the other limit, if its carbon can also become graphite with no barrier, which may be too easy, the precursor alone first goes on depositing at 500 °C in rev-vdW-DF2. Only bare C atoms and chains become graphite, so any other fragments can jam the face, and delay that by over 100 K. Near or below the simulated amounts of N*, DFT's layers rebuild the face or react, so their saturation is unsure, and a real face may go on reacting."}, {"member": "Mo(C6H6)2", "note": "None up to 923 K in RPBE. Perhaps lower in rev-vdW-DF2, r²SCAN+rVV10 and optB88-vdW. Any metal from the precursor by itself grows at this compound face's rates, though it would soon cover the face, so such growth may be false. The precursor's carbon has no sink in the model's main runs, so any that stays shuts the face, and limits the growth by assumption. A lack of deposition by the precursor alone, or a window's upper end, is therefore no sign that it's stable. In the other limit, if its carbon can also become graphite with no barrier, which may be too easy, the precursor alone still stops up to 650 °C in rev-vdW-DF2. Other residues, or fragments that don't reach bare C, can still shut the face, so that is no sign of stability either.", "rev-vdW-DF2": 323.0, "r²SCAN+rVV10": 323.0, "optB88-vdW": 323.0}, {"member": "Mo(CO)6", "note": "None up to 923 K in rev-vdW-DF2, r²SCAN+rVV10, optB88-vdW and RPBE. The precursor's carbon has no sink in the model's main runs, so any that stays shuts the face, and limits the growth by assumption. A lack of deposition by the precursor alone, or a window's upper end, is therefore no sign that it's stable. In the other limit, if its carbon can also become graphite with no barrier, which may be too easy, the precursor alone still stops up to 650 °C in rev-vdW-DF2. Other residues, or fragments that don't reach bare C, can still shut the face, so that is no sign of stability either."}, {"member": "Mo(N(CH3)2)4", "note": "None up to 923 K in RPBE. Perhaps lower in rev-vdW-DF2, r²SCAN+rVV10 and optB88-vdW. With shared crowding, none. Any metal from the precursor by itself grows at this compound face's rates, though it would soon cover the face, so such growth may be false. The precursor's carbon has no sink in the model's main runs, so any that stays shuts the face, and limits the growth by assumption. A lack of deposition by the precursor alone, or a window's upper end, is therefore no sign that it's stable. In the other limit, if its carbon can also become graphite with no barrier, which may be too easy, the precursor alone first goes on depositing at 175 °C in rev-vdW-DF2. Only bare C atoms and chains become graphite, so any other fragments can jam the face, and delay that by over 100 K.", "rev-vdW-DF2": 323.0, "r²SCAN+rVV10": 323.0, "optB88-vdW": 323.0}, {"member": "MoH2Cp2", "note": "None up to 923 K in RPBE. Perhaps lower in rev-vdW-DF2, r²SCAN+rVV10 and optB88-vdW. With shared crowding, 673 K. Any metal from the precursor by itself grows at this compound face's rates, though it would soon cover the face, so such growth may be false. The precursor's carbon has no sink in the model's main runs, so any that stays shuts the face, and limits the growth by assumption. A lack of deposition by the precursor alone, or a window's upper end, is therefore no sign that it's stable. In the other limit, if its carbon can also become graphite with no barrier, which may be too easy, the precursor alone still stops up to 650 °C in rev-vdW-DF2. Other residues, or fragments that don't reach bare C, can still shut the face, so that is no sign of stability either.", "rev-vdW-DF2": 323.0, "r²SCAN+rVV10": 323.0, "optB88-vdW": 323.0}], "agreement": {"margin": 25.0, "all methods": {"on_each_member's_sign": {"agree": 3, "disagree": 0}, "on_each_pair's_order": {"agree": 0, "disagree": 0, "too_close_to_tell": 3}}, "r²SCAN+rVV10 against rev-vdW-DF2": {"on_each_member's_sign": {"agree": 3, "disagree": 0}, "on_each_pair's_order": {"agree": 0, "disagree": 0, "too_close_to_tell": 3}, "mean_difference": 0.0, "mean_absolute_difference_as_percent_of_the_mean_size": 0.0, "mean_absolute_difference_in_changes_between_members_as_percent_of_their_mean_size": null}, "optB88-vdW against rev-vdW-DF2": {"on_each_member's_sign": {"agree": 3, "disagree": 0}, "on_each_pair's_order": {"agree": 0, "disagree": 0, "too_close_to_tell": 3}, "mean_difference": 0.0, "mean_absolute_difference_as_percent_of_the_mean_size": 0.0, "mean_absolute_difference_in_changes_between_members_as_percent_of_their_mean_size": null}}}, {"quantity": "the lowest temperature at which the precursor by itself goes on depositing if its carbon can also become graphite with no barrier, in K", "methods_and_checks": ["Our own mean-field simulations of thermal ALD on one face of the film, every 25 °C from 50 to 650 °C, with rate constants from plane-wave DFT: rev-vdW-DF2's structures and vibrations, and each functional's single points. Doses are 10 Pa of the precursor for 2 s and 100 Pa of each co-reactant for 10 s. optB88-vdW is close kin to rev-vdW-DF2, and RPBE has no dispersion, which can give a molecule a false barrier to landing. The model has only the film's own surface and buries free carbon only where a quantity says so, so it can miss the decomposition that ends a real window. It assumes that by-products never return, so that an uphill cycle can run, that a dose of Si or B limits itself, and that just one layer of a compound film can react in a cycle, and mixes freely. It also assumes that H and a co-reactant's own species don't crowd the precursor's, though in DFT's layers they do. Many windows rest on that, so a note gives rev-vdW-DF2's value with shared crowding where it differs. Each cycle has its own list of steps, whose choice can change a carbon-bearing precursor's growth hundreds of times, and decide whether there is any. A full layer can jam, since a step's products need their whole size in it, which can give a false lack of growth. Growth can be very sensitive to those sizes: making one residue 7% smaller cut one cycle's a hundredfold, and giving fragments that differ only in H their own sizes, in place of one, moved some onsets by over 200 K, in several functionals alike. Growth counts as the film's where it's near its composition, the precursor doesn't go on depositing with its residues, and no one foreign solid stays favoured, with over one atom a nm² of its foreign elements on the face, through all the doses (in unlimited growth, the precursor's) of the last cycle, or of most of the last ones where they swing. One usually is after some dose, so a real film may be impure. Growth doesn't count as self-limited where a longer dose of the precursor, or of a co-reactant with Al or Zn, was found to raise the deposit steeply, to several layers. All four functionals put every checked deposition from a halide, a carbonyl or RuO4 too far uphill, by about half of its enthalpy's mean size, so a lack of growth, or etching, may be false even where they agree. This model missed our pass mark against published processes (70% of each outcome right, and temperatures within 50 K, better than guessing their median and 75% in order). So did an earlier version, whose cases guided its changes. It ran at its own doses, on flat faces, and is fitted to no case, but wasn't built blind to any. Growth counted, self-limited or not, at any temperature that the paper tried, unless one foreign solid stayed favoured. The figures are rev-vdW-DF2's. Its new cases are too few for a pass. Of 6 processes that grew the metal, it grew it in 3, but all of those are just old cases with one more dose. In 6 that grew an oxide or a nitride, it grew no metal, but nothing else either. For 7 precursors, its temperatures of decomposition were a mean 219 K from the published ones (42% of the absolute temperature; +162 K with its sign), or 120 K (23%; +40 K) if their carbon can become graphite, against 85 K for guessing their median. Many of the published ones are only upper bounds, and one is disputed. On the old cases, which are no test of the changes, it grew the metal in 19 of the 24 that did (RPBE in 4, and rev-vdW-DF2 in 2 if every adsorbate crowds every other), and wrongly in 3 of the 11 that didn't. It was off by 78 K (16%; +58 K) in 18 lowest reported temperatures of growth, against 47 K for guessing, and by 267 K (50%; +255 K) in 8 of decomposition, or 126 K (24%; +37 K) with graphite, against 86 K. Temperatures outside 50 to 650 °C count as those ends, and without graphite 9 of the 15 precursors didn't decompose below 650 °C. Most of the processes that grew the metal burn the ligands of Ru, Rh or Ir, and none confirms the model's growth from a chloride, or of a silicide or an aluminide. The model also missed our pass mark on published processes for Co, Cu, Ni, Pt, W and four nitrides, with no silicide or aluminide among them. They were listed beforehand, but the model was then changed after runs on closely related cycles, and a few weren't calculated. In rev-vdW-DF2 it grew the metal in 13 of 15 that did (7 if every adsorbate crowds every other, and 4 in RPBE), though two of those were only a Cu precursor's own decomposition. The count stayed at 13 until more of nitrogen's steps were added, which made it 14, but that came after these results had been seen, so the gain is no test. It grew the metal in just 2 of 12 more that had been set aside as poorer tests. It grew a conducting nitride in 2 of 10 that did, and only from 450 °C. Of 28 that gave an oxide, another nitride or nothing, it wrongly grew the conductor in 11 (4 with that crowding), and nothing in 14. With O₂ or O₃ as the only co-reactant, all 12 processes of Co, Cu, Ni and W really gave oxides, but it gave the metal in 7. It was off by a mean 122 K (23% of the absolute temperature; +89 K with its sign) in 11 lowest reported temperatures of growth, most of all on the nitrides, against 79 K for guessing their median. In 11 temperatures of decomposition, many only bounds and none on Cu or Ni, it was off by 264 K (51%; +264 K), or 135 K (26%; +84 K) with graphite, against 66 K. Those figures count as 650 °C the 2 that didn't grow below that, and the 7 that didn't decompose (1 with graphite)."], "members": [{"member": "Mo((CH3)3CN)2(N(CH3)2)2", "note": "No temperature can be given in RPBE. With shared crowding, 573 K. Any metal from the precursor by itself grows at this compound face's rates, though it would soon cover the face, so such growth may be false. The precursor's carbon has no sink in the model's main runs, so any that stays shuts the face, and limits the growth by assumption. A lack of deposition by the precursor alone, or a window's upper end, is therefore no sign that it's stable. In the other limit, if its carbon can also become graphite with no barrier, which may be too easy, the precursor alone first goes on depositing at 500 °C in rev-vdW-DF2. Only bare C atoms and chains become graphite, so any other fragments can jam the face, and delay that by over 100 K. Near or below the simulated amounts of N*, DFT's layers rebuild the face or react, so their saturation is unsure, and a real face may go on reacting.", "rev-vdW-DF2": 773.0, "r²SCAN+rVV10": 523.0, "optB88-vdW": 798.0}, {"member": "Mo(C6H6)2", "note": "No temperature can be given in rev-vdW-DF2, r²SCAN+rVV10 and RPBE. With shared crowding, 923 K. Any metal from the precursor by itself grows at this compound face's rates, though it would soon cover the face, so such growth may be false. The precursor's carbon has no sink in the model's main runs, so any that stays shuts the face, and limits the growth by assumption. A lack of deposition by the precursor alone, or a window's upper end, is therefore no sign that it's stable. In the other limit, if its carbon can also become graphite with no barrier, which may be too easy, the precursor alone still stops up to 650 °C in rev-vdW-DF2. Other residues, or fragments that don't reach bare C, can still shut the face, so that is no sign of stability either.", "optB88-vdW": 923.0}, {"member": "Mo(CO)6", "note": "No temperature can be given in rev-vdW-DF2, r²SCAN+rVV10, optB88-vdW and RPBE. The precursor's carbon has no sink in the model's main runs, so any that stays shuts the face, and limits the growth by assumption. A lack of deposition by the precursor alone, or a window's upper end, is therefore no sign that it's stable. In the other limit, if its carbon can also become graphite with no barrier, which may be too easy, the precursor alone still stops up to 650 °C in rev-vdW-DF2. Other residues, or fragments that don't reach bare C, can still shut the face, so that is no sign of stability either."}, {"member": "Mo(N(CH3)2)4", "note": "No temperature can be given in RPBE. Any metal from the precursor by itself grows at this compound face's rates, though it would soon cover the face, so such growth may be false. The precursor's carbon has no sink in the model's main runs, so any that stays shuts the face, and limits the growth by assumption. A lack of deposition by the precursor alone, or a window's upper end, is therefore no sign that it's stable. In the other limit, if its carbon can also become graphite with no barrier, which may be too easy, the precursor alone first goes on depositing at 175 °C in rev-vdW-DF2. Only bare C atoms and chains become graphite, so any other fragments can jam the face, and delay that by over 100 K.", "rev-vdW-DF2": 448.0, "r²SCAN+rVV10": 498.0, "optB88-vdW": 448.0}, {"member": "MoH2Cp2", "note": "No temperature can be given in rev-vdW-DF2, r²SCAN+rVV10, optB88-vdW and RPBE. Any metal from the precursor by itself grows at this compound face's rates, though it would soon cover the face, so such growth may be false. The precursor's carbon has no sink in the model's main runs, so any that stays shuts the face, and limits the growth by assumption. A lack of deposition by the precursor alone, or a window's upper end, is therefore no sign that it's stable. In the other limit, if its carbon can also become graphite with no barrier, which may be too easy, the precursor alone still stops up to 650 °C in rev-vdW-DF2. Other residues, or fragments that don't reach bare C, can still shut the face, so that is no sign of stability either."}], "agreement": {"margin": 25.0, "all methods": {"on_each_member's_sign": {"agree": 2, "disagree": 0}, "on_each_pair's_order": {"agree": 0, "disagree": 0, "too_close_to_tell": 1}}, "rev-vdW-DF2 against optB88-vdW": {"on_each_member's_sign": {"agree": 2, "disagree": 0}, "on_each_pair's_order": {"agree": 1, "disagree": 0}, "mean_difference": -12.5, "mean_absolute_difference_as_percent_of_the_mean_size": 2.0, "mean_absolute_difference_in_changes_between_members_as_percent_of_their_mean_size": 7.1}, "r²SCAN+rVV10 against optB88-vdW": {"on_each_member's_sign": {"agree": 2, "disagree": 0}, "on_each_pair's_order": {"agree": 0, "disagree": 0, "too_close_to_tell": 1}, "mean_difference": -112.0, "mean_absolute_difference_as_percent_of_the_mean_size": 26.1, "mean_absolute_difference_in_changes_between_members_as_percent_of_their_mean_size": 92.9}}}, {"quantity": "the width of the film's window of self-limited growth up to 400 °C, in K (25 for each temperature in it)", "methods_and_checks": ["Our own mean-field simulations of thermal ALD on one face of the film, every 25 °C from 50 to 650 °C, with rate constants from plane-wave DFT: rev-vdW-DF2's structures and vibrations, and each functional's single points. Doses are 10 Pa of the precursor for 2 s and 100 Pa of each co-reactant for 10 s. optB88-vdW is close kin to rev-vdW-DF2, and RPBE has no dispersion, which can give a molecule a false barrier to landing. The model has only the film's own surface and buries free carbon only where a quantity says so, so it can miss the decomposition that ends a real window. It assumes that by-products never return, so that an uphill cycle can run, that a dose of Si or B limits itself, and that just one layer of a compound film can react in a cycle, and mixes freely. It also assumes that H and a co-reactant's own species don't crowd the precursor's, though in DFT's layers they do. Many windows rest on that, so a note gives rev-vdW-DF2's value with shared crowding where it differs. Each cycle has its own list of steps, whose choice can change a carbon-bearing precursor's growth hundreds of times, and decide whether there is any. A full layer can jam, since a step's products need their whole size in it, which can give a false lack of growth. Growth can be very sensitive to those sizes: making one residue 7% smaller cut one cycle's a hundredfold, and giving fragments that differ only in H their own sizes, in place of one, moved some onsets by over 200 K, in several functionals alike. Growth counts as the film's where it's near its composition, the precursor doesn't go on depositing with its residues, and no one foreign solid stays favoured, with over one atom a nm² of its foreign elements on the face, through all the doses (in unlimited growth, the precursor's) of the last cycle, or of most of the last ones where they swing. One usually is after some dose, so a real film may be impure. Growth doesn't count as self-limited where a longer dose of the precursor, or of a co-reactant with Al or Zn, was found to raise the deposit steeply, to several layers. All four functionals put every checked deposition from a halide, a carbonyl or RuO4 too far uphill, by about half of its enthalpy's mean size, so a lack of growth, or etching, may be false even where they agree. This model missed our pass mark against published processes (70% of each outcome right, and temperatures within 50 K, better than guessing their median and 75% in order). So did an earlier version, whose cases guided its changes. It ran at its own doses, on flat faces, and is fitted to no case, but wasn't built blind to any. Growth counted, self-limited or not, at any temperature that the paper tried, unless one foreign solid stayed favoured. The figures are rev-vdW-DF2's. Its new cases are too few for a pass. Of 6 processes that grew the metal, it grew it in 3, but all of those are just old cases with one more dose. In 6 that grew an oxide or a nitride, it grew no metal, but nothing else either. For 7 precursors, its temperatures of decomposition were a mean 219 K from the published ones (42% of the absolute temperature; +162 K with its sign), or 120 K (23%; +40 K) if their carbon can become graphite, against 85 K for guessing their median. Many of the published ones are only upper bounds, and one is disputed. On the old cases, which are no test of the changes, it grew the metal in 19 of the 24 that did (RPBE in 4, and rev-vdW-DF2 in 2 if every adsorbate crowds every other), and wrongly in 3 of the 11 that didn't. It was off by 78 K (16%; +58 K) in 18 lowest reported temperatures of growth, against 47 K for guessing, and by 267 K (50%; +255 K) in 8 of decomposition, or 126 K (24%; +37 K) with graphite, against 86 K. Temperatures outside 50 to 650 °C count as those ends, and without graphite 9 of the 15 precursors didn't decompose below 650 °C. Most of the processes that grew the metal burn the ligands of Ru, Rh or Ir, and none confirms the model's growth from a chloride, or of a silicide or an aluminide. The model also missed our pass mark on published processes for Co, Cu, Ni, Pt, W and four nitrides, with no silicide or aluminide among them. They were listed beforehand, but the model was then changed after runs on closely related cycles, and a few weren't calculated. In rev-vdW-DF2 it grew the metal in 13 of 15 that did (7 if every adsorbate crowds every other, and 4 in RPBE), though two of those were only a Cu precursor's own decomposition. The count stayed at 13 until more of nitrogen's steps were added, which made it 14, but that came after these results had been seen, so the gain is no test. It grew the metal in just 2 of 12 more that had been set aside as poorer tests. It grew a conducting nitride in 2 of 10 that did, and only from 450 °C. Of 28 that gave an oxide, another nitride or nothing, it wrongly grew the conductor in 11 (4 with that crowding), and nothing in 14. With O₂ or O₃ as the only co-reactant, all 12 processes of Co, Cu, Ni and W really gave oxides, but it gave the metal in 7. It was off by a mean 122 K (23% of the absolute temperature; +89 K with its sign) in 11 lowest reported temperatures of growth, most of all on the nitrides, against 79 K for guessing their median. In 11 temperatures of decomposition, many only bounds and none on Cu or Ni, it was off by 264 K (51%; +264 K), or 135 K (26%; +84 K) with graphite, against 66 K. Those figures count as 650 °C the 2 that didn't grow below that, and the 7 that didn't decompose (1 with graphite)."], "members": [{"member": "Mo((CH3)3CN)2(N(CH3)2)2", "note": "Any metal from the precursor by itself grows at this compound face's rates, though it would soon cover the face, so such growth may be false. The precursor's carbon has no sink in the model's main runs, so any that stays shuts the face, and limits the growth by assumption. A lack of deposition by the precursor alone, or a window's upper end, is therefore no sign that it's stable. In the other limit, if its carbon can also become graphite with no barrier, which may be too easy, the precursor alone first goes on depositing at 500 °C in rev-vdW-DF2. Only bare C atoms and chains become graphite, so any other fragments can jam the face, and delay that by over 100 K. Near or below the simulated amounts of N*, DFT's layers rebuild the face or react, so their saturation is unsure, and a real face may go on reacting.", "rev-vdW-DF2": 0.0, "r²SCAN+rVV10": 0.0, "optB88-vdW": 0.0, "RPBE": 0.0}, {"member": "Mo(C6H6)2", "note": "Any metal from the precursor by itself grows at this compound face's rates, though it would soon cover the face, so such growth may be false. The precursor's carbon has no sink in the model's main runs, so any that stays shuts the face, and limits the growth by assumption. A lack of deposition by the precursor alone, or a window's upper end, is therefore no sign that it's stable. In the other limit, if its carbon can also become graphite with no barrier, which may be too easy, the precursor alone still stops up to 650 °C in rev-vdW-DF2. Other residues, or fragments that don't reach bare C, can still shut the face, so that is no sign of stability either. ", "rev-vdW-DF2": 0.0, "r²SCAN+rVV10": 0.0, "optB88-vdW": 0.0, "RPBE": 0.0}, {"member": "Mo(CO)6", "note": "The precursor's carbon has no sink in the model's main runs, so any that stays shuts the face, and limits the growth by assumption. A lack of deposition by the precursor alone, or a window's upper end, is therefore no sign that it's stable. In the other limit, if its carbon can also become graphite with no barrier, which may be too easy, the precursor alone still stops up to 650 °C in rev-vdW-DF2. Other residues, or fragments that don't reach bare C, can still shut the face, so that is no sign of stability either. ", "rev-vdW-DF2": 0.0, "r²SCAN+rVV10": 0.0, "optB88-vdW": 0.0, "RPBE": 0.0}, {"member": "Mo(N(CH3)2)4", "note": "Any metal from the precursor by itself grows at this compound face's rates, though it would soon cover the face, so such growth may be false. The precursor's carbon has no sink in the model's main runs, so any that stays shuts the face, and limits the growth by assumption. A lack of deposition by the precursor alone, or a window's upper end, is therefore no sign that it's stable. In the other limit, if its carbon can also become graphite with no barrier, which may be too easy, the precursor alone first goes on depositing at 175 °C in rev-vdW-DF2. Only bare C atoms and chains become graphite, so any other fragments can jam the face, and delay that by over 100 K.", "rev-vdW-DF2": 0.0, "r²SCAN+rVV10": 0.0, "optB88-vdW": 0.0, "RPBE": 0.0}, {"member": "Mo(PF3)6", "rev-vdW-DF2": 0.0, "r²SCAN+rVV10": 0.0, "optB88-vdW": 0.0, "RPBE": 0.0}, {"member": "MoBr4", "note": "Any metal from the precursor by itself grows at this compound face's rates, though it would soon cover the face, so such growth may be false. MoBr3 leaves as fast as its vapour pressure in the model allows at 400 °C in r²SCAN+rVV10. That rate is an upper bound, and the pressure can be several powers of ten off, so any etching, onset or end of growth there is unsure.", "rev-vdW-DF2": 0.0, "r²SCAN+rVV10": 0.0, "optB88-vdW": 0.0, "RPBE": 0.0}, {"member": "MoCl4", "note": "Up to 400 °C the film is etched as MoCl3 in only some functionals (375 to 400 °C in RPBE), so that may be their error. At 375 °C that gas's vapour pressure is about 1e-4 Pa in rev-vdW-DF2, 1e-5 Pa in r²SCAN+rVV10, 1e-5 Pa in optB88-vdW and 1e8 Pa in RPBE.", "rev-vdW-DF2": 0.0, "r²SCAN+rVV10": 0.0, "optB88-vdW": 0.0, "RPBE": 0.0}, {"member": "MoCl5", "note": "In rev-vdW-DF2 at 200 to 400 °C a dose converts or removes nearly all of the main solid in the one layer within reach, so with a deeper reach it might go on. Near or below the simulated amounts of Cl*, DFT's layers rebuild the face or react, so their saturation is unsure, and a real face may go on reacting.", "rev-vdW-DF2": 0.0, "r²SCAN+rVV10": 0.0, "optB88-vdW": 0.0, "RPBE": 0.0}, {"member": "MoF5", "note": "Any metal from the precursor by itself grows at this compound face's rates, though it would soon cover the face, so such growth may be false. MoF4 leaves as fast as its vapour pressure in the model allows at 100 to 175 °C in rev-vdW-DF2; 200 to 275 °C in r²SCAN+rVV10; 150 to 275 °C in optB88-vdW. That rate is an upper bound, and the pressure can be several powers of ten off, so any etching, onset or end of growth there is unsure. Growth counts as self-limited at 475 to 650 °C in r²SCAN+rVV10; 525 to 600 °C in optB88-vdW, though it's unlimited at a lower temperature. Only thresholds tell the two apart, so it may still rise in step with the dose. At 325 to 350 °C in r²SCAN+rVV10 the cycles don't settle, but swing, and their mean is given. Such swings need the model's uniform layer, and may not be real. Near or below the simulated amounts of F*, DFT's layers rebuild the face or react, so their saturation is unsure, and a real face may go on reacting.", "rev-vdW-DF2": 0.0, "r²SCAN+rVV10": 0.0, "optB88-vdW": 0.0, "RPBE": 0.0}, {"member": "MoF6", "note": "At 200 to 250 °C in rev-vdW-DF2; 300 to 325 °C in r²SCAN+rVV10; 225 to 250 °C in optB88-vdW the cycles don't settle, but swing, and their mean is given. Such swings need the model's uniform layer, and may not be real. Near or below the simulated amounts of F*, DFT's layers rebuild the face or react, so their saturation is unsure, and a real face may go on reacting.", "rev-vdW-DF2": 0.0, "r²SCAN+rVV10": 0.0, "optB88-vdW": 0.0, "RPBE": 0.0}, {"member": "MoH2Cp2", "note": "Any metal from the precursor by itself grows at this compound face's rates, though it would soon cover the face, so such growth may be false. The precursor's carbon has no sink in the model's main runs, so any that stays shuts the face, and limits the growth by assumption. A lack of deposition by the precursor alone, or a window's upper end, is therefore no sign that it's stable. In the other limit, if its carbon can also become graphite with no barrier, which may be too easy, the precursor alone still stops up to 650 °C in rev-vdW-DF2. Other residues, or fragments that don't reach bare C, can still shut the face, so that is no sign of stability either. ", "rev-vdW-DF2": 0.0, "r²SCAN+rVV10": 0.0, "optB88-vdW": 0.0, "RPBE": 0.0}, {"member": "MoI4", "note": "Any metal from the precursor by itself grows at this compound face's rates, though it would soon cover the face, so such growth may be false. MoI3 leaves as fast as its vapour pressure in the model allows at 425 °C in r²SCAN+rVV10. That rate is an upper bound, and the pressure can be several powers of ten off, so any etching, onset or end of growth there is unsure. In rev-vdW-DF2 MoI4's dose is over 10,000 times its vapour pressure at 50 to 75 °C, so it would probably just condense there. The model doesn't let it, so any growth there may be false.", "rev-vdW-DF2": 0.0, "r²SCAN+rVV10": 0.0, "optB88-vdW": 0.0, "RPBE": 0.0}, {"member": "MoO2Br2", "note": "SiO leaves as fast as its vapour pressure in the model allows at 550 to 625 °C in rev-vdW-DF2; 550 to 625 °C in optB88-vdW; 450 °C in RPBE. That rate is an upper bound, and the pressure can be several powers of ten off, so any etching, onset or end of growth there is unsure. Near or below the simulated amounts of O*, DFT's layers rebuild the face or react, so their saturation is unsure, and a real face may go on reacting.", "rev-vdW-DF2": 0.0, "r²SCAN+rVV10": 0.0, "optB88-vdW": 0.0, "RPBE": 0.0}, {"member": "MoO2Cl2", "note": "SiO leaves as fast as its vapour pressure in the model allows at 550 to 650 °C in rev-vdW-DF2; 575 to 650 °C in optB88-vdW. That rate is an upper bound, and the pressure can be several powers of ten off, so any etching, onset or end of growth there is unsure. At 400 °C in rev-vdW-DF2 the cycles don't settle, but swing, and their mean is given. Such swings need the model's uniform layer, and may not be real. Up to 400 °C the film is etched as MoOCl3 in only some functionals (375 to 400 °C in rev-vdW-DF2), so that may be their error. Up to 400 °C the film is etched as MoCl4 in only some functionals (400 °C in optB88-vdW), so that may be their error. Near or below the simulated amounts of O*, DFT's layers rebuild the face or react, so their saturation is unsure, and a real face may go on reacting.", "rev-vdW-DF2": 0.0, "r²SCAN+rVV10": 0.0, "optB88-vdW": 0.0, "RPBE": 0.0}, {"member": "MoOCl4", "note": "SiO leaves as fast as its vapour pressure in the model allows at 575 to 650 °C in rev-vdW-DF2; 575 to 650 °C in optB88-vdW. That rate is an upper bound, and the pressure can be several powers of ten off, so any etching, onset or end of growth there is unsure. Up to 400 °C the film is etched as MoOCl3 in only some functionals (175 to 400 °C in RPBE), so that may be their error. Near or below the simulated amounts of Cl* and O*, DFT's layers rebuild the face or react, so their saturation is unsure, and a real face may go on reacting.", "rev-vdW-DF2": 0.0, "r²SCAN+rVV10": 0.0, "optB88-vdW": 0.0, "RPBE": 0.0}], "agreement": {"margin": 25.0, "all methods but RPBE": {"on_each_member's_sign": {"agree": 0, "disagree": 0, "too_close_to_tell": 15}, "on_each_pair's_order": {"agree": 0, "disagree": 0, "too_close_to_tell": 105}}, "all methods": {"on_each_member's_sign": {"agree": 0, "disagree": 0, "too_close_to_tell": 15}, "on_each_pair's_order": {"agree": 0, "disagree": 0, "too_close_to_tell": 105}}, "r²SCAN+rVV10 against rev-vdW-DF2": {"on_each_member's_sign": {"agree": 0, "disagree": 0, "too_close_to_tell": 15}, "on_each_pair's_order": {"agree": 0, "disagree": 0, "too_close_to_tell": 105}, "mean_difference": 0.0, "mean_absolute_difference_as_percent_of_the_mean_size": null, "mean_absolute_difference_in_changes_between_members_as_percent_of_their_mean_size": null}, "optB88-vdW against rev-vdW-DF2": {"on_each_member's_sign": {"agree": 0, "disagree": 0, "too_close_to_tell": 15}, "on_each_pair's_order": {"agree": 0, "disagree": 0, "too_close_to_tell": 105}, "mean_difference": 0.0, "mean_absolute_difference_as_percent_of_the_mean_size": null, "mean_absolute_difference_in_changes_between_members_as_percent_of_their_mean_size": null}, "RPBE against rev-vdW-DF2": {"on_each_member's_sign": {"agree": 0, "disagree": 0, "too_close_to_tell": 15}, "on_each_pair's_order": {"agree": 0, "disagree": 0, "too_close_to_tell": 105}, "mean_difference": 0.0, "mean_absolute_difference_as_percent_of_the_mean_size": null, "mean_absolute_difference_in_changes_between_members_as_percent_of_their_mean_size": null}}}]}